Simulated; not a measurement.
{"series": "Pairs of a vacancy of Al with a defect on a site of N in wurtzite AlN, at the charge -2", "what_changes": "the partner", "about": "These values are gathered from the members' own records, and the series may have further members that aren't given here. A pair of members is compared in the methods that have both. The methods disagree on it if two put it in opposite orders, each by more than any stated margin, and it's otherwise too close to tell if one is within that margin. Signs are counted likewise. A percentage is null where the mean size is within the margin. Agreement between methods doesn't show that they're right.", "quantities": [{"quantity": "the relaxation volume with the Fermi level tied to the valence band's edge, in Å³", "methods_and_checks": ["Plane-wave PAW DFT, from supercells' stresses, with each method on its own lattice. Against measurements, and as a share of their mean size, HSE06 missed the volumes of 12 dopants in Si, Ge, GaAs and diamond by 20% on average, the pressure shifts of 16 levels in Si, Ge, GaAs and InP by 19%, and the traceless dipoles of 6 defects in Si and diamond by 26%, with every clear sign right. Most of those levels' shifts are largely the band's own. No other host was checked, and so no oxide or nitride."], "members": [{"member": "C on a site of N", "HSE06": 6.4, "DD-r²SCAN": 6.5, "r²SCAN": 6.1}, {"member": "O on a site of N", "HSE06": 3.7, "DD-r²SCAN": 3.5, "r²SCAN": 3.2}, {"member": "S on a site of N", "HSE06": 11.9, "DD-r²SCAN": 11.9, "r²SCAN": 11.8}, {"member": "a vacancy of N", "HSE06": 1.7, "DD-r²SCAN": 1.7, "r²SCAN": 1.4}], "agreement": {"margin": 0.7, "all methods": {"on_each_member's_sign": {"agree": 4, "disagree": 0}, "on_each_pair's_order": {"agree": 6, "disagree": 0}}, "DD-r²SCAN against HSE06": {"on_each_member's_sign": {"agree": 4, "disagree": 0}, "on_each_pair's_order": {"agree": 6, "disagree": 0}, "mean_difference": -0.025, "mean_absolute_difference_as_percent_of_the_mean_size": 1.3, "mean_absolute_difference_in_changes_between_members_as_percent_of_their_mean_size": 2.7}, "r²SCAN against HSE06": {"on_each_member's_sign": {"agree": 4, "disagree": 0}, "on_each_pair's_order": {"agree": 6, "disagree": 0}, "mean_difference": -0.3, "mean_absolute_difference_as_percent_of_the_mean_size": 5.1, "mean_absolute_difference_in_changes_between_members_as_percent_of_their_mean_size": 3.6}}}]}